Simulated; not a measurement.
{"formula": "BaAu2Al2", "space_group": "C2/c", "property": "Bader charges", "method": {"name": "r²SCAN, with Bader's analysis of the density", "program": "our DFT code", "known_error": "In our tests on over 100 crystals, our DFT code's and VASP's mean charges of an element differed by 0.01 e in the median, and by about 0.3 e at most, in perchlorates, where our DFT code's match a calculation with all the electrons."}, "notes": ["A Bader charge is not an oxidation state: in a salt it's usually smaller, and in an alloy it also counts how the atoms share the space.", "Our own script averages the atoms' charges, and gives any maximum of the density on a bond between two like atoms of a non-metal or metalloid to those atoms.", "Electrons between the atoms, as in an electride, count as an atom's unless the density has a maximum there.", "The values leave out spin–orbit coupling."], "caution": "The crystal's structure or ground state is in some doubt; see the notes after the results.", "values": {"mean_charges_e": {"Ba": 1.36, "Au": -2.33, "Al": 1.65}, "mean_basin_volumes_Å3": {"Ba": 29.1, "Au": 37.6, "Al": 9.9}}, "structure": {"cell": {"a": 11.376, "b": 7.326, "c": 8.068, "beta": 132.38}, "sites": [["Ba", "4e", 0, 0.1089, 0.25], ["Au", "8f", 0.1928, 0.3396, 0.0972], ["Al", "8f", 0.1062, 0.4157, 0.7109]], "relaxed_in": "r²SCAN", "starting_structure": "a guess, made by putting other elements into another crystal's structure, and relaxing or resizing it with learned potentials"}, "ground_state": {"method": "r²SCAN", "program": "our DFT code", "energy_above_hull_meV_per_atom": 0, "magnetic_order": "none"}, "notes_on_the_results": {"notes": ["The remaining notes are on the crystal's structure and ground state.", "Learned potentials relaxed some other structures of this formula and put them higher, and DFT didn't calculate them, so one may still be lower."]}, "run_times": {"this_property": ["Our DFT code, r²SCAN single point with Bader charges (10 atoms, 360 k-points): 14 s on 16 vCPUs (AMD EPYC)."]}}